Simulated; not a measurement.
{"series": "Thermal ALD on CoSi(100) from Co(iPr-dad)2", "what_changes": "the co-reactant", "about": "These values are gathered from the members' own records, and the series may have further members that aren't given here. A pair of members is compared in the methods that have both. The methods disagree on it if two put it in opposite orders, each by more than any stated margin, and it's otherwise too close to tell if one is within that margin. Signs are counted likewise. A percentage is null where the mean size is within the margin. Agreement between methods doesn't show that they're right.", "quantities": [{"quantity": "the lowest temperature at which the film grows, limited or not, in K", "methods_and_checks": ["Our own mean-field simulations of thermal ALD on one face of the film, every 25 °C from 50 to 650 °C, with rate constants from plane-wave DFT: rev-vdW-DF2's structures and vibrations, and each functional's single points. Doses are 10 Pa of the precursor for 2 s and 100 Pa of each co-reactant for 10 s. optB88-vdW is close kin to rev-vdW-DF2, and RPBE has no dispersion, which can give a molecule a false barrier to landing. The model has only the film's own surface and buries free carbon only where a quantity says so, so it can miss the decomposition that ends a real window. It assumes that by-products never return, so that an uphill cycle can run, that a dose of Si or B limits itself, and that just one layer of a compound film can react in a cycle, and mixes freely. It also assumes that H and a co-reactant's own species don't crowd the precursor's, though in DFT's layers they do. Many windows rest on that, so a note gives rev-vdW-DF2's value with shared crowding where it differs. Each cycle has its own list of steps, whose choice can change a carbon-bearing precursor's growth hundreds of times, and decide whether there is any. A full layer can jam, since a step's products need their whole size in it, which can give a false lack of growth. Growth can be very sensitive to those sizes: making one residue 7% smaller cut one cycle's a hundredfold, and giving fragments that differ only in H their own sizes, in place of one, moved some onsets by over 200 K, in several functionals alike. Growth counts as the film's where it's near its composition, the precursor doesn't go on depositing with its residues, and no one foreign solid stays favoured, with over one atom a nm² of its foreign elements on the face, through all the doses (in unlimited growth, the precursor's) of the last cycle, or of most of the last ones where they swing. One usually is after some dose, so a real film may be impure. Growth doesn't count as self-limited where a longer dose of the precursor, or of a co-reactant with Al or Zn, was found to raise the deposit steeply, to several layers. All four functionals put every checked deposition from a halide, a carbonyl or RuO4 too far uphill, by about half of its enthalpy's mean size, so a lack of growth, or etching, may be false even where they agree. This model missed our pass mark against published processes (70% of each outcome right, and temperatures within 50 K, better than guessing their median and 75% in order). So did an earlier version, whose cases guided its changes. It ran at its own doses, on flat faces, and is fitted to no case, but wasn't built blind to any. Growth counted, self-limited or not, at any temperature that the paper tried, unless one foreign solid stayed favoured. The figures are rev-vdW-DF2's. Its new cases are too few for a pass. Of 6 processes that grew the metal, it grew it in 3, but all of those are just old cases with one more dose. In 6 that grew an oxide or a nitride, it grew no metal, but nothing else either. For 7 precursors, its temperatures of decomposition were a mean 219 K from the published ones (42% of the absolute temperature; +162 K with its sign), or 120 K (23%; +40 K) if their carbon can become graphite, against 85 K for guessing their median. Many of the published ones are only upper bounds, and one is disputed. On the old cases, which are no test of the changes, it grew the metal in 19 of the 24 that did (RPBE in 4, and rev-vdW-DF2 in 2 if every adsorbate crowds every other), and wrongly in 3 of the 11 that didn't. It was off by 78 K (16%; +58 K) in 18 lowest reported temperatures of growth, against 47 K for guessing, and by 267 K (50%; +255 K) in 8 of decomposition, or 126 K (24%; +37 K) with graphite, against 86 K. Temperatures outside 50 to 650 °C count as those ends, and without graphite 9 of the 15 precursors didn't decompose below 650 °C. Most of the processes that grew the metal burn the ligands of Ru, Rh or Ir, and none confirms the model's growth from a chloride, or of a silicide or an aluminide. The model also missed our pass mark on published processes for Co, Cu, Ni, Pt, W and four nitrides, with no silicide or aluminide among them. They were listed beforehand, but the model was then changed after runs on closely related cycles, and a few weren't calculated. In rev-vdW-DF2 it grew the metal in 13 of 15 that did (7 if every adsorbate crowds every other, and 4 in RPBE), though two of those were only a Cu precursor's own decomposition. The count stayed at 13 until more of nitrogen's steps were added, which made it 14, but that came after these results had been seen, so the gain is no test. It grew the metal in just 2 of 12 more that had been set aside as poorer tests. It grew a conducting nitride in 2 of 10 that did, and only from 450 °C. Of 28 that gave an oxide, another nitride or nothing, it wrongly grew the conductor in 11 (4 with that crowding), and nothing in 14. With O₂ or O₃ as the only co-reactant, all 12 processes of Co, Cu, Ni and W really gave oxides, but it gave the metal in 7. It was off by a mean 122 K (23% of the absolute temperature; +89 K with its sign) in 11 lowest reported temperatures of growth, most of all on the nitrides, against 79 K for guessing their median. In 11 temperatures of decomposition, many only bounds and none on Cu or Ni, it was off by 264 K (51%; +264 K), or 135 K (26%; +84 K) with graphite, against 66 K. Those figures count as 650 °C the 2 that didn't grow below that, and the 7 that didn't decompose (1 with graphite)."], "members": [{"member": "Si2Cl6 and then H2", "note": "None up to 923 K in RPBE. With shared crowding, none. The cycles already deposit from 398 K in rev-vdW-DF2 (solid Si3N4), and only the favouring of that solid keeps this from counting. How much of it would form wasn't calculated. At 275 °C rev-vdW-DF2 favours solid C after Co(iPr-dad)2, by 0.93 eV an atom; and C after Si2Cl6, by 0.88 eV an atom. The model keeps such atoms on top, for another dose to remove, so a real film may be less pure, or that solid. At 275 to 325 °C in r²SCAN+rVV10 the deposit's ratio of Si to Co is over an eighth off 1, so some or all of it is another silicide or the metal, though it counts as CoSi. The precursor's carbon has no sink in the model's main runs, so any that stays shuts the face, and limits the growth by assumption. A lack of deposition by the precursor alone, or a window's upper end, is therefore no sign that it's stable. In the other limit, if its carbon can also become graphite with no barrier, which may be too easy, the precursor alone first goes on depositing at 275 °C in rev-vdW-DF2. Only bare C atoms and chains become graphite, so any other fragments can jam the face, and delay that by over 100 K. In rev-vdW-DF2 at 175 °C a dose converts or removes nearly all of the main solid in the one layer within reach, so with a deeper reach it might go on.", "rev-vdW-DF2": 498.0, "r²SCAN+rVV10": 548.0, "optB88-vdW": 473.0}, {"member": "Si2H6", "note": "None up to 923 K in rev-vdW-DF2, r²SCAN+rVV10, optB88-vdW and RPBE. At 525 to 550 °C in optB88-vdW the deposit rises in step with the precursor's dose, though the precursor alone deposits almost nothing. That run has only the shared steps, and may crowd the precursor's own O, N or Si differently, so either result may be false. The precursor's carbon has no sink in the model's main runs, so any that stays shuts the face, and limits the growth by assumption. A lack of deposition by the precursor alone, or a window's upper end, is therefore no sign that it's stable. In the other limit, if its carbon can also become graphite with no barrier, which may be too easy, the precursor alone first goes on depositing at 275 °C in rev-vdW-DF2. Only bare C atoms and chains become graphite, so any other fragments can jam the face, and delay that by over 100 K. Growth counts as self-limited at 575 to 600 °C in optB88-vdW, but may not be saturated, since at up to 100 K less the deposit rises steeply with a longer dose."}, {"member": "Si3H8", "note": "None up to 923 K in rev-vdW-DF2, r²SCAN+rVV10, optB88-vdW and RPBE. At 525 to 550 °C in optB88-vdW the deposit rises in step with the precursor's dose, though the precursor alone deposits almost nothing. That run has only the shared steps, and may crowd the precursor's own O, N or Si differently, so either result may be false. The precursor's carbon has no sink in the model's main runs, so any that stays shuts the face, and limits the growth by assumption. A lack of deposition by the precursor alone, or a window's upper end, is therefore no sign that it's stable. In the other limit, if its carbon can also become graphite with no barrier, which may be too easy, the precursor alone first goes on depositing at 275 °C in rev-vdW-DF2. Only bare C atoms and chains become graphite, so any other fragments can jam the face, and delay that by over 100 K. Growth counts as self-limited at 575 to 600 °C in optB88-vdW, but may not be saturated, since at up to 100 K less the deposit rises steeply with a longer dose."}, {"member": "SiCl4 and then H2", "note": "None up to 923 K in RPBE. With shared crowding, none. The cycles already deposit from 473 K in rev-vdW-DF2 (solid C) and 523 K in r²SCAN+rVV10 (solid Si3N4), and only the favouring of that solid keeps this from counting. How much of it would form wasn't calculated. At 325 °C rev-vdW-DF2 favours solid C after Co(iPr-dad)2, by 0.91 eV an atom; and C after SiCl4, by 0.85 eV an atom. The model keeps such atoms on top, for another dose to remove, so a real film may be less pure, or that solid. At 450 °C in rev-vdW-DF2; 225 and 400 °C in optB88-vdW the deposit's ratio of Si to Co is over an eighth off 1, so some or all of it is another silicide or the metal, though it counts as CoSi. The precursor's carbon has no sink in the model's main runs, so any that stays shuts the face, and limits the growth by assumption. A lack of deposition by the precursor alone, or a window's upper end, is therefore no sign that it's stable. In the other limit, if its carbon can also become graphite with no barrier, which may be too easy, the precursor alone first goes on depositing at 275 °C in rev-vdW-DF2. Only bare C atoms and chains become graphite, so any other fragments can jam the face, and delay that by over 100 K. Growth counts as self-limited at 575 °C in optB88-vdW, but may not be saturated, since at up to 100 K less the deposit rises steeply with a longer dose.", "rev-vdW-DF2": 498.0, "r²SCAN+rVV10": 548.0, "optB88-vdW": 498.0}, {"member": "SiH2Cl2", "note": "None up to 923 K in rev-vdW-DF2, r²SCAN+rVV10, optB88-vdW and RPBE. At 650 °C in optB88-vdW the deposit rises in step with the precursor's dose, though the precursor alone deposits almost nothing. That run has only the shared steps, and may crowd the precursor's own O, N or Si differently, so either result may be false. The precursor's carbon has no sink in the model's main runs, so any that stays shuts the face, and limits the growth by assumption. A lack of deposition by the precursor alone, or a window's upper end, is therefore no sign that it's stable. In the other limit, if its carbon can also become graphite with no barrier, which may be too easy, the precursor alone first goes on depositing at 275 °C in rev-vdW-DF2. Only bare C atoms and chains become graphite, so any other fragments can jam the face, and delay that by over 100 K. Growth counts as self-limited at 575 to 625 °C in optB88-vdW, but may not be saturated, since at up to 100 K less the deposit rises steeply with a longer dose."}, {"member": "SiH2I2", "note": "None up to 923 K in rev-vdW-DF2, r²SCAN+rVV10, optB88-vdW and RPBE. At 525 to 550 and 650 °C in optB88-vdW the deposit rises in step with the precursor's dose, though the precursor alone deposits almost nothing. That run has only the shared steps, and may crowd the precursor's own O, N or Si differently, so either result may be false. The precursor's carbon has no sink in the model's main runs, so any that stays shuts the face, and limits the growth by assumption. A lack of deposition by the precursor alone, or a window's upper end, is therefore no sign that it's stable. In the other limit, if its carbon can also become graphite with no barrier, which may be too easy, the precursor alone first goes on depositing at 275 °C in rev-vdW-DF2. Only bare C atoms and chains become graphite, so any other fragments can jam the face, and delay that by over 100 K. Growth counts as self-limited at 575 to 625 °C in optB88-vdW, but may not be saturated, since at up to 100 K less the deposit rises steeply with a longer dose."}, {"member": "SiH3CH3", "note": "None up to 923 K in rev-vdW-DF2, r²SCAN+rVV10, optB88-vdW and RPBE. At 525 to 550 °C in optB88-vdW the deposit rises in step with the precursor's dose, though the precursor alone deposits almost nothing. That run has only the shared steps, and may crowd the precursor's own O, N or Si differently, so either result may be false. The precursor's carbon has no sink in the model's main runs, so any that stays shuts the face, and limits the growth by assumption. A lack of deposition by the precursor alone, or a window's upper end, is therefore no sign that it's stable. In the other limit, if its carbon can also become graphite with no barrier, which may be too easy, the precursor alone first goes on depositing at 275 °C in rev-vdW-DF2. Only bare C atoms and chains become graphite, so any other fragments can jam the face, and delay that by over 100 K. Growth counts as self-limited at 575 to 600 °C in optB88-vdW, but may not be saturated, since at up to 100 K less the deposit rises steeply with a longer dose."}, {"member": "SiH3Cl", "note": "None up to 923 K in rev-vdW-DF2, r²SCAN+rVV10, optB88-vdW and RPBE. At 525 °C in optB88-vdW the deposit rises in step with the precursor's dose, though the precursor alone deposits almost nothing. That run has only the shared steps, and may crowd the precursor's own O, N or Si differently, so either result may be false. The precursor's carbon has no sink in the model's main runs, so any that stays shuts the face, and limits the growth by assumption. A lack of deposition by the precursor alone, or a window's upper end, is therefore no sign that it's stable. In the other limit, if its carbon can also become graphite with no barrier, which may be too easy, the precursor alone first goes on depositing at 275 °C in rev-vdW-DF2. Only bare C atoms and chains become graphite, so any other fragments can jam the face, and delay that by over 100 K. Growth counts as self-limited at 575 to 600 °C in optB88-vdW, but may not be saturated, since at up to 100 K less the deposit rises steeply with a longer dose."}, {"member": "SiH3N(CH3)2", "note": "None up to 923 K in rev-vdW-DF2, r²SCAN+rVV10, optB88-vdW and RPBE. At 525 to 550 °C in optB88-vdW the deposit rises in step with the precursor's dose, though the precursor alone deposits almost nothing. That run has only the shared steps, and may crowd the precursor's own O, N or Si differently, so either result may be false. The precursor's carbon has no sink in the model's main runs, so any that stays shuts the face, and limits the growth by assumption. A lack of deposition by the precursor alone, or a window's upper end, is therefore no sign that it's stable. In the other limit, if its carbon can also become graphite with no barrier, which may be too easy, the precursor alone first goes on depositing at 275 °C in rev-vdW-DF2. Only bare C atoms and chains become graphite, so any other fragments can jam the face, and delay that by over 100 K. Growth counts as self-limited at 575 to 600 °C in optB88-vdW, but may not be saturated, since at up to 100 K less the deposit rises steeply with a longer dose."}, {"member": "SiH4", "note": "None up to 923 K in rev-vdW-DF2, r²SCAN+rVV10, optB88-vdW and RPBE. At 525 °C in optB88-vdW the deposit rises in step with the precursor's dose, though the precursor alone deposits almost nothing. That run has only the shared steps, and may crowd the precursor's own O, N or Si differently, so either result may be false. The precursor's carbon has no sink in the model's main runs, so any that stays shuts the face, and limits the growth by assumption. A lack of deposition by the precursor alone, or a window's upper end, is therefore no sign that it's stable. In the other limit, if its carbon can also become graphite with no barrier, which may be too easy, the precursor alone first goes on depositing at 275 °C in rev-vdW-DF2. Only bare C atoms and chains become graphite, so any other fragments can jam the face, and delay that by over 100 K. Growth counts as self-limited at 575 to 600 °C in optB88-vdW, but may not be saturated, since at up to 100 K less the deposit rises steeply with a longer dose."}, {"member": "SiH4 and then H2", "note": "None up to 923 K in rev-vdW-DF2, r²SCAN+rVV10, optB88-vdW and RPBE. At 650 °C in optB88-vdW the deposit rises in step with the precursor's dose, though the precursor alone deposits almost nothing. That run has only the shared steps, and may crowd the precursor's own O, N or Si differently, so either result may be false. The precursor's carbon has no sink in the model's main runs, so any that stays shuts the face, and limits the growth by assumption. A lack of deposition by the precursor alone, or a window's upper end, is therefore no sign that it's stable. In the other limit, if its carbon can also become graphite with no barrier, which may be too easy, the precursor alone first goes on depositing at 275 °C in rev-vdW-DF2. Only bare C atoms and chains become graphite, so any other fragments can jam the face, and delay that by over 100 K. Growth counts as self-limited at 575 to 625 °C in optB88-vdW, but may not be saturated, since at up to 100 K less the deposit rises steeply with a longer dose."}, {"member": "SiHCl3 and then H2", "note": "None up to 923 K in RPBE. With shared crowding, none. The cycles already deposit from 398 K in rev-vdW-DF2 (solid Si3N4), and only the favouring of that solid keeps this from counting. How much of it would form wasn't calculated. At 325 °C rev-vdW-DF2 favours solid C after Co(iPr-dad)2, by 0.91 eV an atom; and C after SiHCl3, by 0.85 eV an atom. The model keeps such atoms on top, for another dose to remove, so a real film may be less pure, or that solid. At 275 °C in r²SCAN+rVV10 the deposit's ratio of Si to Co is over an eighth off 1, so some or all of it is another silicide or the metal, though it counts as CoSi. The precursor's carbon has no sink in the model's main runs, so any that stays shuts the face, and limits the growth by assumption. A lack of deposition by the precursor alone, or a window's upper end, is therefore no sign that it's stable. In the other limit, if its carbon can also become graphite with no barrier, which may be too easy, the precursor alone first goes on depositing at 275 °C in rev-vdW-DF2. Only bare C atoms and chains become graphite, so any other fragments can jam the face, and delay that by over 100 K. Up to 400 °C the film is etched as CoCl2 in only some functionals (400 °C in optB88-vdW; 325 to 400 °C in RPBE), so that may be their error. At 325 °C that gas's vapour pressure is about 1e-1 Pa in rev-vdW-DF2, 1e-4 Pa in r²SCAN+rVV10, 1e-2 Pa in optB88-vdW and 1e9 Pa in RPBE.", "rev-vdW-DF2": 498.0, "r²SCAN+rVV10": 548.0, "optB88-vdW": 473.0}], "agreement": {"margin": 25.0, "all methods": {"on_each_member's_sign": {"agree": 3, "disagree": 0}, "on_each_pair's_order": {"agree": 0, "disagree": 0, "too_close_to_tell": 3}}, "r²SCAN+rVV10 against rev-vdW-DF2": {"on_each_member's_sign": {"agree": 3, "disagree": 0}, "on_each_pair's_order": {"agree": 0, "disagree": 0, "too_close_to_tell": 3}, "mean_difference": 50.0, "mean_absolute_difference_as_percent_of_the_mean_size": 10.0, "mean_absolute_difference_in_changes_between_members_as_percent_of_their_mean_size": null}, "optB88-vdW against rev-vdW-DF2": {"on_each_member's_sign": {"agree": 3, "disagree": 0}, "on_each_pair's_order": {"agree": 0, "disagree": 0, "too_close_to_tell": 3}, "mean_difference": -16.7, "mean_absolute_difference_as_percent_of_the_mean_size": 3.3, "mean_absolute_difference_in_changes_between_members_as_percent_of_their_mean_size": null}}}, {"quantity": "the width of the film's window of self-limited growth up to 400 °C, in K (25 for each temperature in it)", "methods_and_checks": ["Our own mean-field simulations of thermal ALD on one face of the film, every 25 °C from 50 to 650 °C, with rate constants from plane-wave DFT: rev-vdW-DF2's structures and vibrations, and each functional's single points. Doses are 10 Pa of the precursor for 2 s and 100 Pa of each co-reactant for 10 s. optB88-vdW is close kin to rev-vdW-DF2, and RPBE has no dispersion, which can give a molecule a false barrier to landing. The model has only the film's own surface and buries free carbon only where a quantity says so, so it can miss the decomposition that ends a real window. It assumes that by-products never return, so that an uphill cycle can run, that a dose of Si or B limits itself, and that just one layer of a compound film can react in a cycle, and mixes freely. It also assumes that H and a co-reactant's own species don't crowd the precursor's, though in DFT's layers they do. Many windows rest on that, so a note gives rev-vdW-DF2's value with shared crowding where it differs. Each cycle has its own list of steps, whose choice can change a carbon-bearing precursor's growth hundreds of times, and decide whether there is any. A full layer can jam, since a step's products need their whole size in it, which can give a false lack of growth. Growth can be very sensitive to those sizes: making one residue 7% smaller cut one cycle's a hundredfold, and giving fragments that differ only in H their own sizes, in place of one, moved some onsets by over 200 K, in several functionals alike. Growth counts as the film's where it's near its composition, the precursor doesn't go on depositing with its residues, and no one foreign solid stays favoured, with over one atom a nm² of its foreign elements on the face, through all the doses (in unlimited growth, the precursor's) of the last cycle, or of most of the last ones where they swing. One usually is after some dose, so a real film may be impure. Growth doesn't count as self-limited where a longer dose of the precursor, or of a co-reactant with Al or Zn, was found to raise the deposit steeply, to several layers. All four functionals put every checked deposition from a halide, a carbonyl or RuO4 too far uphill, by about half of its enthalpy's mean size, so a lack of growth, or etching, may be false even where they agree. This model missed our pass mark against published processes (70% of each outcome right, and temperatures within 50 K, better than guessing their median and 75% in order). So did an earlier version, whose cases guided its changes. It ran at its own doses, on flat faces, and is fitted to no case, but wasn't built blind to any. Growth counted, self-limited or not, at any temperature that the paper tried, unless one foreign solid stayed favoured. The figures are rev-vdW-DF2's. Its new cases are too few for a pass. Of 6 processes that grew the metal, it grew it in 3, but all of those are just old cases with one more dose. In 6 that grew an oxide or a nitride, it grew no metal, but nothing else either. For 7 precursors, its temperatures of decomposition were a mean 219 K from the published ones (42% of the absolute temperature; +162 K with its sign), or 120 K (23%; +40 K) if their carbon can become graphite, against 85 K for guessing their median. Many of the published ones are only upper bounds, and one is disputed. On the old cases, which are no test of the changes, it grew the metal in 19 of the 24 that did (RPBE in 4, and rev-vdW-DF2 in 2 if every adsorbate crowds every other), and wrongly in 3 of the 11 that didn't. It was off by 78 K (16%; +58 K) in 18 lowest reported temperatures of growth, against 47 K for guessing, and by 267 K (50%; +255 K) in 8 of decomposition, or 126 K (24%; +37 K) with graphite, against 86 K. Temperatures outside 50 to 650 °C count as those ends, and without graphite 9 of the 15 precursors didn't decompose below 650 °C. Most of the processes that grew the metal burn the ligands of Ru, Rh or Ir, and none confirms the model's growth from a chloride, or of a silicide or an aluminide. The model also missed our pass mark on published processes for Co, Cu, Ni, Pt, W and four nitrides, with no silicide or aluminide among them. They were listed beforehand, but the model was then changed after runs on closely related cycles, and a few weren't calculated. In rev-vdW-DF2 it grew the metal in 13 of 15 that did (7 if every adsorbate crowds every other, and 4 in RPBE), though two of those were only a Cu precursor's own decomposition. The count stayed at 13 until more of nitrogen's steps were added, which made it 14, but that came after these results had been seen, so the gain is no test. It grew the metal in just 2 of 12 more that had been set aside as poorer tests. It grew a conducting nitride in 2 of 10 that did, and only from 450 °C. Of 28 that gave an oxide, another nitride or nothing, it wrongly grew the conductor in 11 (4 with that crowding), and nothing in 14. With O₂ or O₃ as the only co-reactant, all 12 processes of Co, Cu, Ni and W really gave oxides, but it gave the metal in 7. It was off by a mean 122 K (23% of the absolute temperature; +89 K with its sign) in 11 lowest reported temperatures of growth, most of all on the nitrides, against 79 K for guessing their median. In 11 temperatures of decomposition, many only bounds and none on Cu or Ni, it was off by 264 K (51%; +264 K), or 135 K (26%; +84 K) with graphite, against 66 K. Those figures count as 650 °C the 2 that didn't grow below that, and the 7 that didn't decompose (1 with graphite)."], "members": [{"member": "Si2Cl6 and then H2", "note": "With shared crowding, 0 K. The precursor's own deposition leaves 75 K of rev-vdW-DF2's window if its carbon can also become graphite with no barrier. At 275 °C rev-vdW-DF2 favours solid C after Co(iPr-dad)2, by 0.93 eV an atom; and C after Si2Cl6, by 0.88 eV an atom. The model keeps such atoms on top, for another dose to remove, so a real film may be less pure, or that solid. At 275 to 325 °C in r²SCAN+rVV10 the deposit's ratio of Si to Co is over an eighth off 1, so some or all of it is another silicide or the metal, though it counts as CoSi. The precursor's carbon has no sink in the model's main runs, so any that stays shuts the face, and limits the growth by assumption. A lack of deposition by the precursor alone, or a window's upper end, is therefore no sign that it's stable. In the other limit, if its carbon can also become graphite with no barrier, which may be too easy, the precursor alone first goes on depositing at 275 °C in rev-vdW-DF2. Only bare C atoms and chains become graphite, so any other fragments can jam the face, and delay that by over 100 K. In rev-vdW-DF2 at 175 °C a dose converts or removes nearly all of the main solid in the one layer within reach, so with a deeper reach it might go on.", "rev-vdW-DF2": 125.0, "r²SCAN+rVV10": 150.0, "optB88-vdW": 100.0, "RPBE": 0.0}, {"member": "Si2H6", "note": "At 525 to 550 °C in optB88-vdW the deposit rises in step with the precursor's dose, though the precursor alone deposits almost nothing. That run has only the shared steps, and may crowd the precursor's own O, N or Si differently, so either result may be false. The precursor's carbon has no sink in the model's main runs, so any that stays shuts the face, and limits the growth by assumption. A lack of deposition by the precursor alone, or a window's upper end, is therefore no sign that it's stable. In the other limit, if its carbon can also become graphite with no barrier, which may be too easy, the precursor alone first goes on depositing at 275 °C in rev-vdW-DF2. Only bare C atoms and chains become graphite, so any other fragments can jam the face, and delay that by over 100 K. Growth counts as self-limited at 575 to 600 °C in optB88-vdW, but may not be saturated, since at up to 100 K less the deposit rises steeply with a longer dose.", "rev-vdW-DF2": 0.0, "r²SCAN+rVV10": 0.0, "optB88-vdW": 0.0, "RPBE": 0.0}, {"member": "Si3H8", "note": "At 525 to 550 °C in optB88-vdW the deposit rises in step with the precursor's dose, though the precursor alone deposits almost nothing. That run has only the shared steps, and may crowd the precursor's own O, N or Si differently, so either result may be false. The precursor's carbon has no sink in the model's main runs, so any that stays shuts the face, and limits the growth by assumption. A lack of deposition by the precursor alone, or a window's upper end, is therefore no sign that it's stable. In the other limit, if its carbon can also become graphite with no barrier, which may be too easy, the precursor alone first goes on depositing at 275 °C in rev-vdW-DF2. Only bare C atoms and chains become graphite, so any other fragments can jam the face, and delay that by over 100 K. Growth counts as self-limited at 575 to 600 °C in optB88-vdW, but may not be saturated, since at up to 100 K less the deposit rises steeply with a longer dose.", "rev-vdW-DF2": 0.0, "r²SCAN+rVV10": 0.0, "optB88-vdW": 0.0, "RPBE": 0.0}, {"member": "SiCl4 and then H2", "note": "With shared crowding, 0 K. The precursor's own deposition leaves 75 K of rev-vdW-DF2's window if its carbon can also become graphite with no barrier. At 325 °C rev-vdW-DF2 favours solid C after Co(iPr-dad)2, by 0.91 eV an atom; and C after SiCl4, by 0.85 eV an atom. The model keeps such atoms on top, for another dose to remove, so a real film may be less pure, or that solid. At 450 °C in rev-vdW-DF2; 225 and 400 °C in optB88-vdW the deposit's ratio of Si to Co is over an eighth off 1, so some or all of it is another silicide or the metal, though it counts as CoSi. The precursor's carbon has no sink in the model's main runs, so any that stays shuts the face, and limits the growth by assumption. A lack of deposition by the precursor alone, or a window's upper end, is therefore no sign that it's stable. In the other limit, if its carbon can also become graphite with no barrier, which may be too easy, the precursor alone first goes on depositing at 275 °C in rev-vdW-DF2. Only bare C atoms and chains become graphite, so any other fragments can jam the face, and delay that by over 100 K. Growth counts as self-limited at 575 °C in optB88-vdW, but may not be saturated, since at up to 100 K less the deposit rises steeply with a longer dose.", "rev-vdW-DF2": 200.0, "r²SCAN+rVV10": 150.0, "optB88-vdW": 200.0, "RPBE": 0.0}, {"member": "SiH2Cl2", "note": "At 650 °C in optB88-vdW the deposit rises in step with the precursor's dose, though the precursor alone deposits almost nothing. That run has only the shared steps, and may crowd the precursor's own O, N or Si differently, so either result may be false. The precursor's carbon has no sink in the model's main runs, so any that stays shuts the face, and limits the growth by assumption. A lack of deposition by the precursor alone, or a window's upper end, is therefore no sign that it's stable. In the other limit, if its carbon can also become graphite with no barrier, which may be too easy, the precursor alone first goes on depositing at 275 °C in rev-vdW-DF2. Only bare C atoms and chains become graphite, so any other fragments can jam the face, and delay that by over 100 K. Growth counts as self-limited at 575 to 625 °C in optB88-vdW, but may not be saturated, since at up to 100 K less the deposit rises steeply with a longer dose.", "rev-vdW-DF2": 0.0, "r²SCAN+rVV10": 0.0, "optB88-vdW": 0.0, "RPBE": 0.0}, {"member": "SiH2I2", "note": "At 525 to 550 and 650 °C in optB88-vdW the deposit rises in step with the precursor's dose, though the precursor alone deposits almost nothing. That run has only the shared steps, and may crowd the precursor's own O, N or Si differently, so either result may be false. The precursor's carbon has no sink in the model's main runs, so any that stays shuts the face, and limits the growth by assumption. A lack of deposition by the precursor alone, or a window's upper end, is therefore no sign that it's stable. In the other limit, if its carbon can also become graphite with no barrier, which may be too easy, the precursor alone first goes on depositing at 275 °C in rev-vdW-DF2. Only bare C atoms and chains become graphite, so any other fragments can jam the face, and delay that by over 100 K. Growth counts as self-limited at 575 to 625 °C in optB88-vdW, but may not be saturated, since at up to 100 K less the deposit rises steeply with a longer dose.", "rev-vdW-DF2": 0.0, "r²SCAN+rVV10": 0.0, "optB88-vdW": 0.0, "RPBE": 0.0}, {"member": "SiH3CH3", "note": "At 525 to 550 °C in optB88-vdW the deposit rises in step with the precursor's dose, though the precursor alone deposits almost nothing. That run has only the shared steps, and may crowd the precursor's own O, N or Si differently, so either result may be false. The precursor's carbon has no sink in the model's main runs, so any that stays shuts the face, and limits the growth by assumption. A lack of deposition by the precursor alone, or a window's upper end, is therefore no sign that it's stable. In the other limit, if its carbon can also become graphite with no barrier, which may be too easy, the precursor alone first goes on depositing at 275 °C in rev-vdW-DF2. Only bare C atoms and chains become graphite, so any other fragments can jam the face, and delay that by over 100 K. Growth counts as self-limited at 575 to 600 °C in optB88-vdW, but may not be saturated, since at up to 100 K less the deposit rises steeply with a longer dose.", "rev-vdW-DF2": 0.0, "r²SCAN+rVV10": 0.0, "optB88-vdW": 0.0, "RPBE": 0.0}, {"member": "SiH3Cl", "note": "At 525 °C in optB88-vdW the deposit rises in step with the precursor's dose, though the precursor alone deposits almost nothing. That run has only the shared steps, and may crowd the precursor's own O, N or Si differently, so either result may be false. The precursor's carbon has no sink in the model's main runs, so any that stays shuts the face, and limits the growth by assumption. A lack of deposition by the precursor alone, or a window's upper end, is therefore no sign that it's stable. In the other limit, if its carbon can also become graphite with no barrier, which may be too easy, the precursor alone first goes on depositing at 275 °C in rev-vdW-DF2. Only bare C atoms and chains become graphite, so any other fragments can jam the face, and delay that by over 100 K. Growth counts as self-limited at 575 to 600 °C in optB88-vdW, but may not be saturated, since at up to 100 K less the deposit rises steeply with a longer dose.", "rev-vdW-DF2": 0.0, "r²SCAN+rVV10": 0.0, "optB88-vdW": 0.0, "RPBE": 0.0}, {"member": "SiH3N(CH3)2", "note": "At 525 to 550 °C in optB88-vdW the deposit rises in step with the precursor's dose, though the precursor alone deposits almost nothing. That run has only the shared steps, and may crowd the precursor's own O, N or Si differently, so either result may be false. The precursor's carbon has no sink in the model's main runs, so any that stays shuts the face, and limits the growth by assumption. A lack of deposition by the precursor alone, or a window's upper end, is therefore no sign that it's stable. In the other limit, if its carbon can also become graphite with no barrier, which may be too easy, the precursor alone first goes on depositing at 275 °C in rev-vdW-DF2. Only bare C atoms and chains become graphite, so any other fragments can jam the face, and delay that by over 100 K. Growth counts as self-limited at 575 to 600 °C in optB88-vdW, but may not be saturated, since at up to 100 K less the deposit rises steeply with a longer dose.", "rev-vdW-DF2": 0.0, "r²SCAN+rVV10": 0.0, "optB88-vdW": 0.0, "RPBE": 0.0}, {"member": "SiH4", "note": "At 525 °C in optB88-vdW the deposit rises in step with the precursor's dose, though the precursor alone deposits almost nothing. That run has only the shared steps, and may crowd the precursor's own O, N or Si differently, so either result may be false. The precursor's carbon has no sink in the model's main runs, so any that stays shuts the face, and limits the growth by assumption. A lack of deposition by the precursor alone, or a window's upper end, is therefore no sign that it's stable. In the other limit, if its carbon can also become graphite with no barrier, which may be too easy, the precursor alone first goes on depositing at 275 °C in rev-vdW-DF2. Only bare C atoms and chains become graphite, so any other fragments can jam the face, and delay that by over 100 K. Growth counts as self-limited at 575 to 600 °C in optB88-vdW, but may not be saturated, since at up to 100 K less the deposit rises steeply with a longer dose.", "rev-vdW-DF2": 0.0, "r²SCAN+rVV10": 0.0, "optB88-vdW": 0.0, "RPBE": 0.0}, {"member": "SiH4 and then H2", "note": "At 650 °C in optB88-vdW the deposit rises in step with the precursor's dose, though the precursor alone deposits almost nothing. That run has only the shared steps, and may crowd the precursor's own O, N or Si differently, so either result may be false. The precursor's carbon has no sink in the model's main runs, so any that stays shuts the face, and limits the growth by assumption. A lack of deposition by the precursor alone, or a window's upper end, is therefore no sign that it's stable. In the other limit, if its carbon can also become graphite with no barrier, which may be too easy, the precursor alone first goes on depositing at 275 °C in rev-vdW-DF2. Only bare C atoms and chains become graphite, so any other fragments can jam the face, and delay that by over 100 K. Growth counts as self-limited at 575 to 625 °C in optB88-vdW, but may not be saturated, since at up to 100 K less the deposit rises steeply with a longer dose.", "rev-vdW-DF2": 0.0, "r²SCAN+rVV10": 0.0, "optB88-vdW": 0.0, "RPBE": 0.0}, {"member": "SiHCl3 and then H2", "note": "With shared crowding, 0 K. The precursor's own deposition leaves 75 K of rev-vdW-DF2's window if its carbon can also become graphite with no barrier. At 325 °C rev-vdW-DF2 favours solid C after Co(iPr-dad)2, by 0.91 eV an atom; and C after SiHCl3, by 0.85 eV an atom. The model keeps such atoms on top, for another dose to remove, so a real film may be less pure, or that solid. At 275 °C in r²SCAN+rVV10 the deposit's ratio of Si to Co is over an eighth off 1, so some or all of it is another silicide or the metal, though it counts as CoSi. The precursor's carbon has no sink in the model's main runs, so any that stays shuts the face, and limits the growth by assumption. A lack of deposition by the precursor alone, or a window's upper end, is therefore no sign that it's stable. In the other limit, if its carbon can also become graphite with no barrier, which may be too easy, the precursor alone first goes on depositing at 275 °C in rev-vdW-DF2. Only bare C atoms and chains become graphite, so any other fragments can jam the face, and delay that by over 100 K. Up to 400 °C the film is etched as CoCl2 in only some functionals (400 °C in optB88-vdW; 325 to 400 °C in RPBE), so that may be their error. At 325 °C that gas's vapour pressure is about 1e-1 Pa in rev-vdW-DF2, 1e-4 Pa in r²SCAN+rVV10, 1e-2 Pa in optB88-vdW and 1e9 Pa in RPBE.", "rev-vdW-DF2": 200.0, "r²SCAN+rVV10": 150.0, "optB88-vdW": 75.0, "RPBE": 0.0}], "agreement": {"margin": 25.0, "all methods but RPBE": {"on_each_member's_sign": {"agree": 3, "disagree": 0, "too_close_to_tell": 9}, "on_each_pair's_order": {"agree": 27, "disagree": 0, "too_close_to_tell": 39}}, "all methods": {"on_each_member's_sign": {"agree": 0, "disagree": 0, "too_close_to_tell": 12}, "on_each_pair's_order": {"agree": 0, "disagree": 0, "too_close_to_tell": 66}}, "r²SCAN+rVV10 against rev-vdW-DF2": {"on_each_member's_sign": {"agree": 3, "disagree": 0, "too_close_to_tell": 9}, "on_each_pair's_order": {"agree": 27, "disagree": 0, "too_close_to_tell": 39}, "mean_difference": -6.25, "mean_absolute_difference_as_percent_of_the_mean_size": 23.8, "mean_absolute_difference_in_changes_between_members_as_percent_of_their_mean_size": 26.2}, "optB88-vdW against rev-vdW-DF2": {"on_each_member's_sign": {"agree": 3, "disagree": 0, "too_close_to_tell": 9}, "on_each_pair's_order": {"agree": 28, "disagree": 0, "too_close_to_tell": 38}, "mean_difference": -12.5, "mean_absolute_difference_as_percent_of_the_mean_size": 28.6, "mean_absolute_difference_in_changes_between_members_as_percent_of_their_mean_size": 32.8}, "RPBE against rev-vdW-DF2": {"on_each_member's_sign": {"agree": 0, "disagree": 0, "too_close_to_tell": 12}, "on_each_pair's_order": {"agree": 0, "disagree": 0, "too_close_to_tell": 66}, "mean_difference": -43.8, "mean_absolute_difference_as_percent_of_the_mean_size": 100.0, "mean_absolute_difference_in_changes_between_members_as_percent_of_their_mean_size": 100.0}}}]}